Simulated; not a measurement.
{"formula": "Fr2Sn(NH2)6", "space_group": "P-3", "property": "Bader charges", "method": {"name": "r²SCAN, with Bader's analysis of the density", "program": "our DFT code", "known_error": "In our tests on over 100 crystals, our DFT code's and VASP's mean charges of an element differed by 0.01 e in the median, and by about 0.3 e at most, in perchlorates, where our DFT code's match a calculation with all the electrons."}, "notes": ["A Bader charge is not an oxidation state: in a salt it's usually smaller, and in an alloy it also counts how the atoms share the space.", "Our own script averages the atoms' charges, and gives any maximum of the density on a bond between two like atoms of a non-metal or metalloid to those atoms.", "The values leave out spin–orbit coupling.", "The remaining notes are on the crystal's structure and ground state.", "Nearly all the compounds of Fr from which the hull is built are copies of like elements' compounds, so a missing competing phase is likelier than usual.", "The gap in r²SCAN is typically 20 to 30% too narrow, by our tests."], "caution": "The crystal's structure or ground state is in some doubt; see the notes after the results.", "values": {"mean_charges_e": {"Fr": 0.87, "Sn": 2.29, "N": -1.29, "H": 0.31}, "mean_basin_volumes_Å3": {"Fr": 40.7, "Sn": 11.4, "N": 17.8, "H": 4.5}}, "structure": {"cell": {"a": 7.18, "c": 5.682}, "sites": [["Fr", "2d", "1/3", "2/3", 0.2331], ["Sn", "1a", 0, 0, 0], ["N", "6g", 0.0961, 0.2886, 0.7869], ["H", "6g", 0.1884, 0.9444, 0.616], ["H", "6g", 0.1208, 0.7405, 0.7856]], "relaxed_in": "r²SCAN", "starting_structure": "a guess, made by putting other elements into another crystal's structure, with its cell estimated from like compounds, by learned potentials and a fit to DFT's volumes"}, "ground_state": {"method": "r²SCAN", "program": "our DFT code", "energy_above_hull_meV_per_atom": 0, "magnetic_order": "none"}, "notes_on_the_results": {"notes": ["The remaining notes are on the crystal's structure and ground state.", "The crystal's relaxation moved far from the starting structure."]}, "run_times": {"this_property": ["Our DFT code, r²SCAN single point with Bader charges (21 atoms, 162 k-points): 12 s on 16 vCPUs (Intel Xeon)."]}}